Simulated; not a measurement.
{"formula": "MgAtBr", "space_group": "C2/m", "property": "orbital make-up of the electronic states", "method": {"name": "r²SCAN+rVV10, with Löwdin's projections of the states", "program": "our DFT code", "known_error": "In our tests on 61 crystals, our DFT code and VASP agreed within 0.05 eV on a centre and 1 point on a share nine times in ten, but another choice of orbitals often changes a share by 10 to 60% of itself, and typically moves a centre by 0.1 eV, or by 0.3 for an early metal's d and 0.7 for a metal's p."}, "notes": ["Our DFT code projects the states on free atoms' orbitals, made orthogonal by Löwdin's method, and our own script averages over energy, so counts and shares are approximate.", "A shell's centre is the mean energy of the middle 80% of its filled states, over all its element's atoms, and its marks are the means around their 10% and 90% points. Its count includes its share of the bonds, so a formally empty shell has one too.", "Energies are from the valence-band top, and states are counted down to −17 eV. A shell may have gaps between its marks, so its centre is a mean and needn't be a level. Weight in a distant band can pull a mark far out, and the centre too.", "The shares of the highest filled and the lowest empty state are means over any states that are degenerate with them. Those within 0.3 eV can differ, since a flatter band nearby can outweigh that state.", "These states are calculated without spin–orbit coupling, which would split At 6p and Br 4p.", "The remaining notes are on the crystal's structure and ground state.", "Nearly all the compounds of At from which the hull is built are copies of like elements' compounds, so a missing competing phase is likelier than usual.", "Spin–orbit coupling, left out unless a result names it, is strong in At. In our r²SCAN tests it raised four astatides' formation energies by 0.2 eV per At atom, lowered KAtF₄'s by as much, and narrowed the astatides' gaps by up to 0.9 eV.", "The gap in r²SCAN+rVV10 is typically 20 to 30% too narrow, by our tests.", "With spin–orbit coupling a gap in r²SCAN+rVV10 is usually too narrow, so it needn't be nearer the real one than the gap without."], "caution": "Some of these results are doubtful; see the notes after them.", "structure": {"cell": {"a": 14.638, "b": 4.096, "c": 6.951, "beta": 112.12}, "sites": [["Mg", "4i", 0.2504, 0, 0.2601], ["At", "4i", 0.1156, 0, 0.8123], ["Br", "4i", 0.3547, 0, 0.6687]], "relaxed_in": "r²SCAN+rVV10", "starting_structure": "a guess, made by putting other elements into another crystal's structure, with its cell estimated from like compounds, by learned potentials and a fit to DFT's volumes"}, "values": {"filled_shells": {"At 6p": {"electrons_per_atom": 5.6, "centre_eV": -1.57, "lower_mark_eV": -3.5, "upper_mark_eV": -0.6}, "Br 4p": {"electrons_per_atom": 5.7, "centre_eV": -3.01, "lower_mark_eV": -4.3, "upper_mark_eV": -1.5}}, "shares_within_0.3_eV_of_the_valence_band_top_percent": {"At 6p": 97, "Br 4p": 2, "the rest": 2}, "shares_within_0.3_eV_of_the_conduction_band_bottom_percent": {"At 6p": 11, "Br 4p": 5, "the rest": 84}, "shares_of_the_highest_filled_state_percent": {"At 6p": 98, "the rest": 1}, "shares_of_the_lowest_empty_state_percent": {"At 6p": 10, "Br 4p": 4, "the rest": 86}}, "ground_state": {"method": "r²SCAN+rVV10", "program": "our DFT code", "energy_above_hull_meV_per_atom": 18, "magnetic_order": "none"}, "notes_on_the_results": {"notes": ["The rest of the states lies in shells that aren't named, such as most elements' outer s, or in no orbital, as between the atoms. At the conduction-band bottom it is so large that the named shells are a poor description. Most metals' empty p shells aren't projected on, so their neighbours' counts and shares take in part of that weight."]}, "run_times": {"this_property": ["Our DFT code, r²SCAN+rVV10 single point with density of states (6 atoms, 196 k-points, 1,764-point k-mesh for the density of states): 39 s on 16 vCPUs (Intel Xeon)."]}}